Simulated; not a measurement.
{"series": "The cleavage of 4H-SiC on (0 0 0 1), with H between sites", "what_changes": "the coverage", "about": "These values are gathered from the members' own records, and the series may have further members that aren't given here. A pair of members is compared in the methods that have both. The methods disagree on it if two put it in opposite orders, each by more than any stated margin, and it's otherwise too close to tell if one is within that margin. Signs are counted likewise. A percentage is null where the mean size is within the margin. Agreement between methods doesn't show that they're right.", "quantities": [{"quantity": "the change in the relaxed work of separation, in eV for each guest", "methods_and_checks": ["The work of separation is the energy to part the crystal at a cut, per unit area, and so is the sum of the two new faces' energies. The rigid one moves the two sides apart with no atom relaxed, and the traction is its slope with the opening. The relaxed work's change for each guest is the guest's energy on the new face less that in the crystal, which is the segregation energy in Rice and Wang's theory of embrittlement. A negative one weakens the crystal. The number of guests is fixed, as in a fast fracture, and every cell is neutral. r²SCAN relaxed a member in VASP 6.6.1 (a patched build), and any other functional is a single point on its structures, strained to its own lattice but for HSE06 and r²SCAN+rVV10. Values of this sort haven't been checked against measurements."], "members": [{"member": "6.1 per nm²", "note": "The cut's two faces differ, and charge or a field can pass between them through so thin a slab. The work may then depend on its thickness.", "r2SCAN": -4.91, "PBEsol": -4.77, "r2SCAN+rVV10": -4.93, "HSE06": -5.14}, {"member": "12.2 per nm²", "note": "The cut's two faces differ, and charge or a field can pass between them through so thin a slab. The work may then depend on its thickness. The guests by themselves part the crystal by 2.4 Å, so the work is only what is left of it. A work under about 0.02 J/m², or a traction under about 0.5 GPa, is within its error of zero.", "r2SCAN": -3.51, "PBEsol": -3.73, "r2SCAN+rVV10": -3.63, "HSE06": -3.65}, {"member": "24.4 per nm²", "note": "The cut's two faces differ, and charge or a field can pass between them through so thin a slab. The work may then depend on its thickness. The guests by themselves part the crystal by 3.1 Å, so the work is only what is left of it. A work under about 0.02 J/m², or a traction under about 0.5 GPa, is within its error of zero.", "r2SCAN": -1.77, "PBEsol": -1.88, "r2SCAN+rVV10": -1.84, "HSE06": -1.83}], "agreement": {"margin": 0.03, "all methods": {"on_each_member's_sign": {"agree": 3, "disagree": 0}, "on_each_pair's_order": {"agree": 3, "disagree": 0}}, "PBEsol against r2SCAN": {"on_each_member's_sign": {"agree": 3, "disagree": 0}, "on_each_pair's_order": {"agree": 3, "disagree": 0}, "mean_difference": -0.0633, "mean_absolute_difference_as_percent_of_the_mean_size": 4.6, "mean_absolute_difference_in_changes_between_members_as_percent_of_their_mean_size": 11.5}, "r2SCAN+rVV10 against r2SCAN": {"on_each_member's_sign": {"agree": 3, "disagree": 0}, "on_each_pair's_order": {"agree": 3, "disagree": 0}, "mean_difference": -0.07, "mean_absolute_difference_as_percent_of_the_mean_size": 2.1, "mean_absolute_difference_in_changes_between_members_as_percent_of_their_mean_size": 3.2}, "HSE06 against r2SCAN": {"on_each_member's_sign": {"agree": 3, "disagree": 0}, "on_each_pair's_order": {"agree": 3, "disagree": 0}, "mean_difference": -0.143, "mean_absolute_difference_as_percent_of_the_mean_size": 4.2, "mean_absolute_difference_in_changes_between_members_as_percent_of_their_mean_size": 5.4}}}, {"quantity": "the change in the peak of the rigid traction, in per cent", "methods_and_checks": ["The work of separation is the energy to part the crystal at a cut, per unit area, and so is the sum of the two new faces' energies. The rigid one moves the two sides apart with no atom relaxed, and the traction is its slope with the opening. The relaxed work's change for each guest is the guest's energy on the new face less that in the crystal, which is the segregation energy in Rice and Wang's theory of embrittlement. A negative one weakens the crystal. The number of guests is fixed, as in a fast fracture, and every cell is neutral. r²SCAN relaxed a member in VASP 6.6.1 (a patched build), and any other functional is a single point on its structures, strained to its own lattice but for HSE06 and r²SCAN+rVV10. Values of this sort haven't been checked against measurements."], "members": [{"member": "6.1 per nm²", "note": "The cut's two faces differ, and charge or a field can pass between them through so thin a slab. The work may then depend on its thickness.", "r2SCAN": -53.8, "PBEsol": -52.6, "r2SCAN+rVV10": -52.5}, {"member": "12.2 per nm²", "note": "The cut's two faces differ, and charge or a field can pass between them through so thin a slab. The work may then depend on its thickness. The guests by themselves part the crystal by 2.4 Å, so the work is only what is left of it. A work under about 0.02 J/m², or a traction under about 0.5 GPa, is within its error of zero.", "r2SCAN": -99.0, "PBEsol": -99.1, "r2SCAN+rVV10": -97.7}, {"member": "24.4 per nm²", "note": "The cut's two faces differ, and charge or a field can pass between them through so thin a slab. The work may then depend on its thickness. The guests by themselves part the crystal by 3.1 Å, so the work is only what is left of it. A work under about 0.02 J/m², or a traction under about 0.5 GPa, is within its error of zero.", "r2SCAN": -99.4, "PBEsol": -99.5, "r2SCAN+rVV10": -98.2}], "agreement": {"margin": 1.0, "all methods": {"on_each_member's_sign": {"agree": 3, "disagree": 0}, "on_each_pair's_order": {"agree": 2, "disagree": 0, "too_close_to_tell": 1}}, "PBEsol against r2SCAN": {"on_each_member's_sign": {"agree": 3, "disagree": 0}, "on_each_pair's_order": {"agree": 2, "disagree": 0, "too_close_to_tell": 1}, "mean_difference": 0.333, "mean_absolute_difference_as_percent_of_the_mean_size": 0.6, "mean_absolute_difference_in_changes_between_members_as_percent_of_their_mean_size": 2.9}, "r2SCAN+rVV10 against r2SCAN": {"on_each_member's_sign": {"agree": 3, "disagree": 0}, "on_each_pair's_order": {"agree": 2, "disagree": 0, "too_close_to_tell": 1}, "mean_difference": 1.27, "mean_absolute_difference_as_percent_of_the_mean_size": 1.5, "mean_absolute_difference_in_changes_between_members_as_percent_of_their_mean_size": 0.2}}}]}